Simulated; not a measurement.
{"formula": "Ca2Cu2ThS5", "space_group": "C2/m", "property": "orbital make-up of the electronic states", "method": {"name": "r²SCAN, with Löwdin's projections of the states", "program": "our DFT code", "known_error": "In our tests on 61 crystals, our DFT code and VASP agreed within 0.05 eV on a centre and 1 point on a share nine times in ten, but another choice of orbitals often changes a share by 10 to 60% of itself, and typically moves a centre by 0.1 eV, or by 0.3 for an early metal's d and 0.7 for a metal's p."}, "notes": ["Our DFT code projects the states on free atoms' orbitals, made orthogonal by Löwdin's method, and our own script averages over energy, so counts and shares are approximate.", "A shell's centre is the mean energy of the middle 80% of its filled states, over all its element's atoms, and its marks are the means around their 10% and 90% points. Its count includes its share of the bonds, so a formally empty shell has one too.", "Energies are from the valence-band top, and states are counted down to −12 eV, or −17 for Th 6d and S 3p. A shell may have gaps between its marks, so its centre is a mean and needn't be a level. Weight in a distant band can pull a mark far out, and the centre too.", "The shares of the highest filled and the lowest empty state are means over any states that are degenerate with them. Those within 0.3 eV can differ, since a flatter band nearby can outweigh that state.", "In reality the 5f states of Th are much changed by spin–orbit coupling and by correlation, which are left out, so their figures are only a rough guide.", "The rest of the states lies in shells that aren't named, such as most elements' outer s, or in no orbital, as between the atoms. Most metals' empty p shells aren't projected on, so their neighbours' counts and shares take in part of that weight.", "The empty d shell of Ca is projected on for the shares, and not for the counts.", "The d shells of Ca and Th are wide enough to take in part of the neighbours' states, so their weight in the filled states can be too high.", "The f shell of Th is empty in the free atom, so its count is mixed in from other states, and its weight in the filled states depends much on the projection.", "r²SCAN puts the empty f levels of Th too low, so their share of the lowest empty states can be too high.", "These states are calculated without spin–orbit coupling, which would split Th 5f and Th 6d.", "The remaining notes are on the crystal's structure and ground state.", "r²SCAN puts Cu's and Ag's filled d levels too high, so such a compound's gap is typically 0.6 to 1.1 eV too narrow, and can close."], "structure": {"cell": {"a": 12.487, "b": 3.913, "c": 9.412, "beta": 111.92}, "sites": [["Ca", "4i", 0.1589, 0, 0.6692], ["Cu", "4i", 0.4351, 0, 0.7008], ["Th", "2a", 0, 0, 0], ["S", "2d", 0, 0.5, 0.5], ["S", "4i", 0.1669, 0, 0.3003], ["S", "4i", 0.3852, 0, 0.0995]], "relaxed_in": "r²SCAN", "starting_structure": "a guess, made by putting other elements into a structure that a learned potential had relaxed, and scaling its cell"}, "values": {"filled_shells": {"Cu 3d": {"electrons_per_atom": 9.7, "centre_eV": -1.98, "lower_mark_eV": -3.8, "upper_mark_eV": -0.7}, "Th 6d": {"electrons_per_atom": 2.4, "centre_eV": null, "lower_mark_eV": null, "upper_mark_eV": -1.3}, "Th 5f": {"electrons_per_atom": 0.7, "centre_eV": -1.99, "lower_mark_eV": -4.0, "upper_mark_eV": -0.5}, "S 3p": {"electrons_per_atom": 5.0, "centre_eV": -3.09, "lower_mark_eV": -4.7, "upper_mark_eV": -0.9}}, "shares_within_0.3_eV_of_the_valence_band_top_percent": {"S 3p": 45, "Cu 3d": 44, "Th 5f": 3, "Ca 3d": 2, "Th 6d": 2, "the rest": 3}, "shares_within_0.3_eV_of_the_conduction_band_bottom_percent": {"Th 6d": 62, "S 3p": 13, "Ca 3d": 9, "Cu 3d": 4, "Th 5f": 4, "the rest": 7}, "shares_of_the_highest_filled_state_percent": {"S 3p": 51, "Cu 3d": 38, "Th 5f": 5, "Ca 3d": 2, "the rest": 3}, "shares_of_the_lowest_empty_state_percent": {"Th 6d": 62, "Ca 3d": 13, "S 3p": 12, "Cu 3d": 5, "the rest": 8}}, "ground_state": {"method": "r²SCAN", "program": "our DFT code", "energy_above_hull_meV_per_atom": 58, "magnetic_order": "none"}, "notes_on_the_results": {"notes": ["Part of Th 6d lies far down, among the s bands, which pull its lower mark down to −12.9 eV, and can pull its centre too, which comes out at −4.53 eV, so neither is given as a value."]}, "run_times": {"this_property": ["Our DFT code, r²SCAN single point with density of states, 2 runs (10 atoms, 7×7×7 k-mesh, 16×16×16 k-mesh for the density of states): 60 to 99 s each on 16 vCPUs.", "Of these, the runs added for the analysis of the shells (methods run: r²SCAN) used 16 vCPU-minutes.", "Of these, the runs added for the analysis of the band edges (methods run: r²SCAN) used 26 vCPU-minutes.", "A calculation may also rest on runs that weren't added for it."]}}